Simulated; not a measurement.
{"material": "Pm-3m TiIr₃(110) on P-3m1 Ge₂Sb₂Te₅(0001)", "family": "metals on semiconductors and insulators", "design": {"substrate": "Ge2Sb2Te5", "film": "TiIr3", "fit": 1}, "method": "One abrupt interface between two stoichiometric slabs in vacuum, at 0 K, with the film strained to the substrate. Indices are on the axes of each space group's standard setting. Each crystal was relaxed beforehand in r²SCAN+rVV10 in VASP. The learned potential PET-MAD ranked its faces and endings, and with D3 chose the arrangement, and but for magnetic metals and some other magnets set the film's thinning and inner displacements and each slab's far face, which DFT holds as they are. r²SCAN+rVV10 in our DFT code (PAW, 480 eV, dipole correction) relaxed up to 6 Å on each side of the interface, and the same atoms of each slab alone, for up to three pairs of endings. The values are those of the pair with the highest work of separation less the cost of its two cuts, which is the potential's less what the bare slabs gain in DFT. Band edges are those of the unstrained bulk crystals in HSE06, plus any spin–orbit shift from r²SCAN in VASP, lined up by the atoms' potentials in each slab's middle, and followed to the interface along any field there.", "check_against_measurements": {"summary": "The barriers were compared with published measurements on 249 pairs, whatever face was measured and with a pair's two barriers related by its measured gap, and were 0.45 eV off for electrons and 0.53 for holes (root mean square), with the largest misses on wide gaps. Their differences between two substrates under one metal beat predicting none, though for electrons only narrowly without the gaps of over 5 eV, but those between two metals on one substrate didn't: they were 0.44 eV off against 0.38, though 70% of those measured at 0.2 eV or more had the right sign. The works were compared with those of 62 pairs, mostly from liquid drops on ceramics or glass and then raised by 28% (the median by which the solid metals' calculated surface energies exceed their liquids' measured surface tensions), and were 0.76 J/m² too high on average, most of all on nitrides, SiC and diamond, and their differences were worse than predicting none (1.04 against 0.54 J/m²). The dipole is unchecked. Where two metals' barriers were calculated to differ by 0.65 eV or more, the measured difference was typically a third of that, so a ranking of metals is the calculation's, and may not hold in real contacts. The 25 electron barriers that were calculated at 0.6 eV or less, with 1.5 eV or more for holes, were 0.5 eV too low on average. About a fifth of the library was added after this comparison: most of its magnets, ordered alloys and semimetals, every crystal of over 24 atoms, and those with Pr, Nd or a noble gas. Eleven electron barriers with those metals, seven of them Cr's, were then 0.77 eV off, or 0.43 without Cr on BN, which was 2.2 eV too low. Three more were stopped unfinished.", "properties": {"electron barrier": {"bar": "missed, with an error in a change of substrate of 0.63 eV, against a bar of 0.40 and 1.31 for predicting no change", "least_change_taken_as_resolved": "0.65 eV"}, "hole barrier": {"bar": "missed, with an error in a change of substrate of 0.80 eV, against a bar of 0.40 and 1.71 for predicting no change", "least_change_taken_as_resolved": "0.8 eV"}}, "failed": {"a barrier's change between two metals on one substrate": "an error of 0.44 eV, against a bar of 0.40 and 0.38 for predicting no change", "work of separation": "an error in a change of 1.04 J/m², against a bar of 0.45 and 0.54 for predicting no change"}}, "known_limit": "Against measurements of liquid metals on crystals with a gap, this method's works of separation did worse than predicting no change. They are those of ideal, clean faces, and can be many times the measured ones, above all on diamond, SiC and nitrides.", "warnings": ["Spin–orbit coupling may close or invert Ge₂Sb₂Te₅'s gap, which these edges don't allow for, so they may be out by a few tenths of an eV.", "Ge₂Sb₂Te₅ is a small ordered cell, which stands for a crystal whose mixed atoms are usually disordered. Its gap and band edges may differ from a random one's by a few tenths of an eV.", "Nothing tests how far the two crystals would react in time, or whether this interface could be grown. Other faces, endings or oxygen contents can give very different values."], "caution": "Some of these results are doubtful; see the notes after them.", "substrate": {"formula": "Ge2Sb2Te5", "space_group": "P-3m1", "lattice_lengths_A": [4.243, 4.243, 17.33], "face": "(0001)", "cells_in_the_ending": 1, "outer_planes_before_relaxing": "Te, Sb at 1.7 Å", "on_the_relaxed_bare_face": "each element's outermost atom lies at a depth of 0.0 Å for Te, 1.7 Å for Sb and 5.4 Å for Ge", "hse06_gap_eV": 0.33, "r2scan_rvv10_gap_without_spin_orbit_coupling_eV": 0.37, "spin_orbit_coupling_included": true, "bare_ionisation_energy_eV": 4.66, "bare_electron_affinity_eV": 4.33}, "film": {"formula": "TiIr3", "space_group": "Pm-3m", "lattice_lengths_A": [3.841, 3.841, 3.841], "face": "(110)", "cells_in_the_ending": 1, "outer_planes_before_relaxing": "Ir₂, TiIr at 1.4 Å, Ir₂ at 2.7 Å", "on_the_relaxed_bare_face": "each element's outermost atom lies at a depth of 0.0 Å for Ir and 1.3 Å for Ti", "note": "The lattice lengths are the unstrained crystal's, and the bare levels the strained film's.", "bare_work_function_eV": 4.8}, "fit": "4 cells of TiIr₃(110) on 5 of Ge₂Sb₂Te₅(0001), with [001] along [1-100], in 78.0 Å² and 170 atoms; the film is strained by −2.4% and −4.3% in the plane and +2.4% along its normal", "values": {"electron_barrier_eV": -0.11, "hole_barrier_eV": 0.44, "work_of_separation_J_per_m2": 2.05, "shortest_distance_across_A": 2.64, "interface_dipole_eV": 0.58}, "standard_errors": {"electron_barrier_eV": 0.2, "hole_barrier_eV": 0.2, "interface_dipole_eV": 0.2}, "definitions": {"electron_barrier_eV": "The substrate's conduction edge less the Fermi level.", "hole_barrier_eV": "The Fermi level less the substrate's valence edge.", "work_of_separation_J_per_m2": "The energy to part the interface into two relaxed slabs, with the film still strained.", "shortest_distance_across_A": "The shortest distance between an atom of the substrate and one of the film.", "interface_dipole_eV": "How far joining raises the film's levels against the substrate's, from where a common vacuum level puts them.", "standard_errors": "Rough allowances for tied endings, a field in a slab, charge in r²SCAN's bands or a semimetal's gap on the k-mesh. They aren't statistical, and leave out the method's own error."}, "search": ["the learned potential PET-MAD, with D3's dispersion, relaxed 32 placings of 2 pairs of endings, and has a work of separation of 2.18 J/m² for this one", "Ge₂Sb₂Te₅ ends, before relaxing and in one cell of its face, in Te, Sb at 1.7 Å", "TiIr₃ ends, before relaxing and in one cell of its face, in Ir₂, TiIr at 1.4 Å, Ir₂ at 2.7 Å"], "other_endings": ["in the same DFT with TiIr₃ ending in TiIr, Ir₂ at 1.4 Å, TiIr at 2.7 Å, which ranks 0.44 J/m² behind: electron barrier −0.11 eV, hole barrier 0.44 eV, dipole +0.18 eV and work of separation 1.60 J/m², with a bare work function of 4.40 eV for TiIr₃ and Ir–Te nearest across (its joined cell's furthest atom, of Te, moved 0.57 Å; less sure, for charge in r²SCAN's own bands and a negative barrier)"], "bonding": "shortest distance across 2.64 Å (Ir–Te, the film's atom first); contacts within 1.17 times their covalent radii and 0.7 Å of both atoms' shortest: Ir–Te 21.8 per nm² at 2.64–3.13 Å, Ti–Te 2.6 per nm² at 3.01 Å", "structure": {"cell_A": [[0.0, 7.35, 0.0], [-10.608, -3.675, 0.0], [0.0, 0.0, 60.48]], "symbols": "Te Sb Te Ge Te Ge Te Sb Te Te Sb Te Ge Te Ge Te Sb Te Te Sb Te Ge Te Ge Te Sb Te Te Sb Te Ge Te Ge Te Sb Te Te Sb Te Ge Te Ge Te Sb Te Te Sb Te Ge Te Ge Te Sb Te Te Sb Te Ge Te Ge Te Sb Te Te Sb Te Ge Te Ge Te Sb Te Te Sb Te Ge Te Ge Te Sb Te Te Sb Te Ge Te Ge Te Sb Te Ti Ir Ir Ir Ti Ir Ir Ir Ti Ir Ir Ir Ti Ir Ir Ir Ti Ir Ir Ir Ti Ir Ir Ir Ti Ir Ir Ir Ti Ir Ir Ir Ti Ir Ir Ir Ti Ir Ir Ir Ti Ir Ir Ir Ti Ir Ir Ir Ti Ir Ir Ir Ti Ir Ir Ir Ti Ir Ir Ir Ti Ir Ir Ir Ti Ir Ir Ir Ti Ir Ir Ir Ti Ir Ir Ir Ti Ir Ir Ir", "substrate_atoms": 90, "positions_from_the_learned_potential_A": [[-6.36, 1.23, 7.29], [-8.48, 0.0, 8.99], [-8.48, 2.45, 11.01], [-6.36, 1.22, 12.67], [-8.49, -0.0, 14.39], [-8.49, 2.45, 16.1], [-6.36, 1.22, 17.76], [-8.49, -0.0, 19.79], [-8.49, 2.45, 21.5], [-6.36, 1.22, 24.61], [-8.49, -0.0, 26.31], [-8.49, 2.45, 28.34], [-6.36, 1.22, 30.0], [-8.49, -0.0, 31.72], [-8.49, 2.45, 33.43], [-6.42, 1.23, 35.24], [-8.49, -0.15, 37.1], [-8.5, 2.43, 39.17], [-2.12, 1.23, 7.29], [-4.24, 0.0, 8.99], [-4.24, 2.45, 11.01], [-2.12, 1.22, 12.67], [-4.24, -0.0, 14.39], [-4.24, 2.45, 16.1], [-2.12, 1.22, 17.76], [-4.24, -0.0, 19.79], [-4.24, 2.45, 21.5], [-2.12, 1.22, 24.61], [-4.24, -0.0, 26.31], [-4.24, 2.45, 28.34], [-2.12, 1.22, 30.0], [-4.24, -0.0, 31.72], [-4.24, 2.45, 33.43], [-2.12, 1.22, 35.21], [-4.15, -0.13, 37.09], [-4.44, 2.51, 38.89], [-4.24, 4.9, 7.29], [-6.36, 3.68, 8.99], [-6.36, -1.22, 11.01], [-4.24, 4.9, 12.67], [-6.36, 3.67, 14.39], [-6.36, -1.22, 16.1], [-4.24, 4.9, 17.76], [-6.36, 3.67, 19.79], [-6.36, -1.22, 21.5], [-4.24, 4.9, 24.61], [-6.36, 3.67, 26.31], [-6.36, -1.22, 28.34], [-4.24, 4.9, 30.0], [-6.36, 3.67, 31.72], [-6.36, -1.22, 33.43], [-4.27, 4.89, 35.21], [-6.51, 3.56, 37.09], [-6.1, -1.24, 39.2], [-8.48, -2.45, 7.29], [-10.6, -3.67, 8.99], [-10.61, -1.22, 11.01], [-8.49, -2.45, 12.67], [0.0, 0.0, 14.39], [0.0, 2.45, 16.1], [-8.49, -2.45, 17.76], [0.0, 0.0, 19.79], [0.0, 2.45, 21.5], [-8.49, -2.45, 24.61], [0.0, 0.0, 26.31], [0.0, 2.45, 28.34], [-8.49, -2.45, 30.0], [0.0, 0.0, 31.72], [0.0, 2.45, 33.43], [-8.49, -2.35, 35.06], [-10.47, 3.55, 37.09], [-0.27, 2.44, 39.21], [-10.6, 1.23, 7.29], [-2.12, 3.68, 8.99], [-2.12, 6.13, 11.01], [0.0, 4.9, 12.67], [-2.12, 3.67, 14.39], [-2.12, 6.12, 16.1], [0.0, 4.9, 17.76], [-2.12, 3.67, 19.79], [-2.12, 6.12, 21.5], [0.0, 4.9, 24.61], [-2.12, 3.67, 26.31], [-2.12, 6.12, 28.34], [0.0, 4.9, 30.0], [-2.12, 3.67, 31.72], [-2.12, 6.12, 33.43], [-10.57, 1.24, 35.24], [-2.22, 3.54, 37.09], [-1.93, 6.18, 38.88], [-0.54, 6.14, 53.09], [-3.19, 6.14, 53.19], [-9.81, 0.63, 51.9], [-1.88, 4.3, 51.89], [-3.19, 6.14, 50.47], [-0.54, 6.14, 50.51], [-1.86, 4.31, 49.09], [-9.83, 0.63, 49.08], [-0.54, 6.14, 47.71], [-3.19, 6.14, 47.71], [-9.82, 0.63, 46.32], [-1.87, 4.31, 46.32], [-3.19, 6.15, 44.9], [-0.54, 6.14, 44.94], [-1.87, 4.31, 43.56], [-9.82, 0.62, 43.57], [-0.55, 6.14, 42.15], [-3.2, 6.15, 42.15], [-9.82, 0.64, 40.84], [-1.86, 4.32, 40.81], [-5.85, 2.47, 53.09], [-8.5, 2.47, 53.19], [-4.5, 0.63, 51.9], [-7.18, 0.63, 51.89], [-8.5, 2.47, 50.47], [-5.84, 2.47, 50.51], [-7.16, 0.63, 49.09], [-4.52, 0.63, 49.08], [-5.85, 2.47, 47.71], [-8.5, 2.47, 47.71], [-4.52, 0.63, 46.32], [-7.17, 0.63, 46.32], [-8.5, 2.47, 44.92], [-5.84, 2.47, 44.95], [-7.17, 0.62, 43.57], [-4.52, 0.64, 43.55], [-5.83, 2.47, 42.15], [-8.49, 2.46, 42.22], [-4.52, 0.65, 40.81], [-7.16, 0.64, 40.84], [-0.54, 2.47, 53.09], [-3.19, 2.47, 53.19], [-9.81, -3.04, 51.9], [-1.88, 0.63, 51.89], [-3.19, 2.47, 50.47], [-0.54, 2.47, 50.51], [-1.86, 0.63, 49.09], [-9.83, -3.04, 49.08], [-0.54, 2.47, 47.71], [-3.19, 2.47, 47.71], [-9.82, -3.04, 46.32], [-1.87, 0.63, 46.32], [-3.19, 2.47, 44.91], [-0.54, 2.47, 44.95], [-1.87, 0.63, 43.56], [-9.82, -3.04, 43.56], [-0.54, 2.47, 42.21], [-3.19, 2.47, 42.16], [-9.81, -3.07, 40.85], [-1.86, 0.64, 40.82], [-5.85, -1.21, 53.09], [-8.5, -1.21, 53.19], [-4.5, 4.3, 51.9], [-7.18, 4.3, 51.89], [-8.5, -1.2, 50.47], [-5.84, -1.21, 50.51], [-7.16, 4.31, 49.09], [-4.52, 4.31, 49.08], [-5.85, -1.21, 47.71], [-8.5, -1.2, 47.71], [-4.52, 4.31, 46.32], [-7.17, 4.31, 46.32], [-8.5, -1.21, 44.91], [-5.84, -1.21, 44.95], [-7.17, 4.31, 43.57], [-4.52, 4.31, 43.56], [-5.84, -1.21, 42.21], [-8.49, -1.21, 42.16], [-4.52, 4.31, 40.82], [-7.17, 4.29, 40.85]], "relaxed_positions_A": [[-6.36, 1.23, 7.29], [-8.48, 0.0, 8.99], [-8.48, 2.45, 11.01], [-6.36, 1.22, 12.67], [-8.49, 0.0, 14.39], [-8.49, 2.45, 16.1], [-6.36, 1.22, 17.76], [-8.49, 0.0, 19.79], [-8.49, 2.45, 21.5], [-6.36, 1.22, 24.61], [-8.49, 0.0, 26.31], [-8.49, 2.45, 28.34], [-6.36, 1.22, 30.0], [-8.49, 0.0, 31.72], [-8.49, 2.45, 33.43], [-6.4, 1.25, 35.18], [-8.48, -0.24, 37.29], [-8.48, 2.42, 39.09], [-2.12, 1.23, 7.29], [-4.24, 0.0, 8.99], [-4.24, 2.45, 11.01], [-2.12, 1.22, 12.67], [-4.24, 0.0, 14.39], [-4.24, 2.45, 16.1], [-2.12, 1.22, 17.76], [-4.24, 0.0, 19.79], [-4.24, 2.45, 21.5], [-2.12, 1.22, 24.61], [-4.24, 0.0, 26.31], [-4.24, 2.45, 28.34], [-2.12, 1.22, 30.0], [-4.24, 0.0, 31.72], [-4.24, 2.45, 33.43], [-2.12, 1.27, 35.11], [-4.18, -0.13, 37.05], [-4.38, 2.49, 38.87], [-4.24, 4.9, 7.29], [-6.36, 3.68, 8.99], [-6.36, -1.22, 11.01], [-4.24, 4.9, 12.67], [-6.36, 3.67, 14.39], [-6.36, -1.22, 16.1], [-4.24, 4.9, 17.76], [-6.36, 3.67, 19.79], [-6.36, -1.22, 21.5], [-4.24, 4.9, 24.61], [-6.36, 3.67, 26.31], [-6.36, -1.22, 28.34], [-4.24, 4.9, 30.0], [-6.36, 3.67, 31.72], [-6.36, -1.22, 33.43], [-4.24, 4.94, 35.11], [-6.49, 3.53, 37.08], [-6.09, -1.27, 39.2], [-8.48, -2.45, 7.29], [-10.6, -3.67, 8.99], [-10.61, -1.22, 11.01], [-8.49, -2.45, 12.67], [0.0, 0.0, 14.39], [0.0, 2.45, 16.1], [-8.49, -2.45, 17.76], [0.0, 0.0, 19.79], [0.0, 2.45, 21.5], [-8.49, -2.45, 24.61], [0.0, 0.0, 26.31], [0.0, 2.45, 28.34], [-8.49, -2.45, 30.0], [0.0, 0.0, 31.72], [0.0, 2.45, 33.43], [-8.49, -2.32, 35.04], [-10.48, 3.51, 37.09], [-0.28, 2.41, 39.2], [-10.6, 1.23, 7.29], [-2.12, 3.68, 8.99], [-2.12, 6.13, 11.01], [0.0, 4.9, 12.67], [-2.12, 3.67, 14.39], [-2.12, 6.12, 16.1], [0.0, 4.9, 17.76], [-2.12, 3.67, 19.79], [-2.12, 6.12, 21.5], [0.0, 4.9, 24.61], [-2.12, 3.67, 26.31], [-2.12, 6.12, 28.34], [0.0, 4.9, 30.0], [-2.12, 3.67, 31.72], [-2.12, 6.12, 33.43], [-10.59, 1.25, 35.17], [-2.19, 3.55, 37.04], [-1.99, 6.16, 38.86], [-0.54, 6.11, 53.08], [-3.19, 6.11, 53.18], [-9.8, 0.59, 51.88], [-1.87, 4.27, 51.88], [-3.19, 6.11, 50.45], [-0.53, 6.11, 50.49], [-1.85, 4.27, 49.07], [-9.82, 0.6, 49.07], [-0.54, 6.11, 47.69], [-3.19, 6.11, 47.69], [-9.82, 0.6, 46.3], [-1.86, 4.27, 46.3], [-3.19, 6.11, 44.92], [-0.53, 6.11, 44.92], [-1.86, 4.27, 43.52], [-9.82, 0.58, 43.53], [-0.56, 6.1, 42.12], [-3.19, 6.11, 42.16], [-9.81, 0.64, 40.76], [-1.86, 4.27, 40.75], [-5.84, 2.43, 53.08], [-8.49, 2.43, 53.18], [-4.5, 0.59, 51.88], [-7.18, 0.59, 51.88], [-8.49, 2.43, 50.45], [-5.84, 2.43, 50.49], [-7.16, 0.6, 49.07], [-4.52, 0.6, 49.07], [-5.84, 2.43, 47.69], [-8.49, 2.43, 47.69], [-4.51, 0.6, 46.3], [-7.16, 0.6, 46.3], [-8.49, 2.43, 44.93], [-5.84, 2.43, 44.92], [-7.16, 0.59, 43.53], [-4.51, 0.59, 43.52], [-5.81, 2.43, 42.12], [-8.49, 2.42, 42.22], [-4.51, 0.6, 40.75], [-7.17, 0.63, 40.77], [-0.54, 2.43, 53.08], [-3.19, 2.43, 53.18], [-9.8, -3.08, 51.88], [-1.87, 0.59, 51.88], [-3.19, 2.43, 50.45], [-0.53, 2.43, 50.49], [-1.85, 0.6, 49.07], [-9.82, -3.08, 49.07], [-0.54, 2.43, 47.69], [-3.19, 2.43, 47.69], [-9.82, -3.08, 46.3], [-1.86, 0.6, 46.3], [-3.19, 2.43, 44.92], [-0.54, 2.43, 44.93], [-1.86, 0.6, 43.53], [-9.82, -3.07, 43.53], [-0.53, 2.43, 42.2], [-3.18, 2.44, 42.16], [-9.81, -3.14, 40.78], [-1.87, 0.61, 40.78], [-5.84, -1.24, 53.08], [-8.49, -1.24, 53.18], [-4.5, 4.27, 51.88], [-7.18, 4.27, 51.88], [-8.49, -1.24, 50.45], [-5.84, -1.24, 50.49], [-7.16, 4.27, 49.07], [-4.52, 4.27, 49.07], [-5.84, -1.24, 47.69], [-8.49, -1.24, 47.69], [-4.51, 4.27, 46.3], [-7.16, 4.27, 46.3], [-8.49, -1.24, 44.91], [-5.83, -1.24, 44.93], [-7.16, 4.28, 43.53], [-4.51, 4.28, 43.53], [-5.85, -1.25, 42.2], [-8.49, -1.25, 42.11], [-4.49, 4.3, 40.78], [-7.17, 4.2, 40.78]], "largest_force_eV_per_A": 0.062}, "notes_on_the_results": {"warnings": ["The Fermi level has reached r²SCAN's own conduction band, whose carriers hold it back, so the barriers are less sure. The edges are read just behind the relaxed atoms.", "A negative barrier's size isn't reliable, since the edges were corrected after the charge had settled, and the k-mesh misses the band's extremum. It means that there is little or no barrier, and that the other is about the gap."]}, "run_times": ["structure search with the learned potential PET-MAD and D3 (170 atoms): 255 s on 16 vCPUs (AMD EPYC).", "r²SCAN+rVV10 potentials and edges of a bulk crystal in our DFT code (9 atoms): 9 s on 16 vCPUs (AMD EPYC).", "HSE06 band edges of a bulk crystal in our DFT code (9 atoms): 17 s on 16 vCPUs (AMD EPYC).", "r²SCAN+rVV10 relaxation of a slab in our DFT code, 5 runs (80 to 170 atoms): 44 to 834 s each on 16 vCPUs (AMD EPYC, Intel Xeon).", "r²SCAN+rVV10 single point of a slab in our DFT code, 2 runs (170 atoms): 465 to 1,064 s each on 60 vCPUs (Intel Xeon).", "r²SCAN+rVV10 single point of a slab in our DFT code, 3 runs (80 to 90 atoms): 138 to 186 s each on 16 vCPUs (AMD EPYC, Intel Xeon)."]}